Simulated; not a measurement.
{"series": "Adsorption of AlMe3 on the H-ended close-packed faces of group IV, beyond DFT", "what_changes": "the crystal", "about": "These values are gathered from the members' own records, and the series may have further members that aren't given here. A pair of members is compared in the methods that have both. The methods disagree on it if two put it in opposite orders, each by more than any stated margin, and it's otherwise too close to tell if one is within that margin. Signs are counted likewise. A percentage is null where the mean size is within the margin. Agreement between methods doesn't show that they're right.", "quantities": [{"quantity": "adsorption energy, in eV", "methods_and_checks": ["Plane-wave PAW DFT, with one adsorbate in a periodic slab's cell. A learned potential proposed the poses, r²SCAN+rVV10 relaxed the best, and the other functionals took its lowest structure, which they relaxed again on metals and left as it was elsewhere, so another form may be lower in them. Each value is for the lowest structure found in which the adsorbate stays whole, counted from the clean slab and the free adsorbate, and is negative for binding. A member that reacted in every start, or in effect in its lowest structure, is missing. Reactions weren't searched for and no barrier was calculated, so a member with no remark on a lower product may be only metastable too. Members can also differ in their cell, as each one's coverage shows, and unlike surfaces in their slab's thickness and in how fully they're ended. The methods beyond DFT are single points on r²SCAN+rVV10's structures. The RPA takes the whole slab and PBEsol's orbitals, and rSE adds renormalised single excitations. A CCSD(T)-corrected value is RPA+rSE's on the slab, or failing that r²SCAN+rVV10's, plus CCSD(T)'s difference from it on a capped cluster."], "members": [{"member": "4H-SiC(000-1), with one H on each top C atom", "note": "1.0 per nm²; no bond to the surface; counted from the monomer, though its vapour can be largely dimers; in r²SCAN+rVV10 its class is unchecked against measurements; in CCSD(T) its class is unchecked against measurements; a value beyond DFT has a doubt", "CCSD(T)-corrected": -0.38, "RPA+rSE": -0.41, "RPA": -0.3, "r²SCAN+rVV10": -0.45, "rev-vdW-DF2": -0.42, "RPBE-D3": -0.52, "HSE06-D3": -0.59, "ωB97M-V": -0.54}, {"member": "4H-SiC(0001), with one H on each top Si atom", "note": "1.0 per nm²; no bond to the surface; counted from the monomer, though its vapour can be largely dimers; in r²SCAN+rVV10 its class is unchecked against measurements; in CCSD(T) its class is unchecked against measurements; a value beyond DFT has a doubt", "CCSD(T)-corrected": -0.32, "RPA+rSE": -0.34, "RPA": -0.25, "r²SCAN+rVV10": -0.37, "rev-vdW-DF2": -0.36, "RPBE-D3": -0.39, "HSE06-D3": -0.52, "ωB97M-V": -0.45}, {"member": "Si(111), with one H on each top Si atom", "note": "0.9 per nm²; Al partly bonded to the surface's H at 2.08 Å; counted from the monomer, though its vapour can be largely dimers; in r²SCAN+rVV10 its class is unchecked against measurements; in CCSD(T) its class is unchecked against measurements", "CCSD(T)-corrected": -0.38, "RPA+rSE": -0.41, "RPA": -0.3, "r²SCAN+rVV10": -0.4, "rev-vdW-DF2": -0.42, "RPBE-D3": -0.41, "HSE06-D3": -0.55, "ωB97M-V": -0.45}], "agreement": {"margin": 0.05, "all methods": {"on_each_member's_sign": {"agree": 3, "disagree": 0}, "on_each_pair's_order": {"agree": 0, "disagree": 0, "too_close_to_tell": 3}}, "RPA+rSE against CCSD(T)-corrected": {"on_each_member's_sign": {"agree": 3, "disagree": 0}, "on_each_pair's_order": {"agree": 2, "disagree": 0, "too_close_to_tell": 1}, "mean_difference": -0.0267, "mean_absolute_difference_as_percent_of_the_mean_size": 7.4, "mean_absolute_difference_in_changes_between_members_as_percent_of_their_mean_size": null}, "RPA against CCSD(T)-corrected": {"on_each_member's_sign": {"agree": 3, "disagree": 0}, "on_each_pair's_order": {"agree": 0, "disagree": 0, "too_close_to_tell": 3}, "mean_difference": 0.0767, "mean_absolute_difference_as_percent_of_the_mean_size": 21.3, "mean_absolute_difference_in_changes_between_members_as_percent_of_their_mean_size": null}, "r²SCAN+rVV10 against CCSD(T)-corrected": {"on_each_member's_sign": {"agree": 3, "disagree": 0}, "on_each_pair's_order": {"agree": 1, "disagree": 0, "too_close_to_tell": 2}, "mean_difference": -0.0467, "mean_absolute_difference_as_percent_of_the_mean_size": 13.0, "mean_absolute_difference_in_changes_between_members_as_percent_of_their_mean_size": null}, "rev-vdW-DF2 against CCSD(T)-corrected": {"on_each_member's_sign": {"agree": 3, "disagree": 0}, "on_each_pair's_order": {"agree": 2, "disagree": 0, "too_close_to_tell": 1}, "mean_difference": -0.04, "mean_absolute_difference_as_percent_of_the_mean_size": 11.1, "mean_absolute_difference_in_changes_between_members_as_percent_of_their_mean_size": null}, "RPBE-D3 against CCSD(T)-corrected": {"on_each_member's_sign": {"agree": 3, "disagree": 0}, "on_each_pair's_order": {"agree": 1, "disagree": 0, "too_close_to_tell": 2}, "mean_difference": -0.08, "mean_absolute_difference_as_percent_of_the_mean_size": 22.2, "mean_absolute_difference_in_changes_between_members_as_percent_of_their_mean_size": null}, "HSE06-D3 against CCSD(T)-corrected": {"on_each_member's_sign": {"agree": 3, "disagree": 0}, "on_each_pair's_order": {"agree": 1, "disagree": 0, "too_close_to_tell": 2}, "mean_difference": -0.193, "mean_absolute_difference_as_percent_of_the_mean_size": 53.7, "mean_absolute_difference_in_changes_between_members_as_percent_of_their_mean_size": null}, "ωB97M-V against CCSD(T)-corrected": {"on_each_member's_sign": {"agree": 3, "disagree": 0}, "on_each_pair's_order": {"agree": 1, "disagree": 0, "too_close_to_tell": 2}, "mean_difference": -0.12, "mean_absolute_difference_as_percent_of_the_mean_size": 33.3, "mean_absolute_difference_in_changes_between_members_as_percent_of_their_mean_size": null}}}]}